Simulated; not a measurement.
{"property": "cleavage", "host": "CdS", "host_structure": "wurtzite", "plane": "(0 0 0 1)", "series": ["The cleavage of wurtzite CdS", "The cleavage of wurtzite crystals on (0 0 0 1)"], "definition": "The work of separation is the energy to part the crystal at a cut, per unit area, and so is the sum of the two new faces' energies. The rigid one moves the two sides apart with no atom relaxed, and the traction is its slope with the opening. The cut is the one with the lowest relaxed work that was found in the plane's own cell, and the lowest work also counts any wider cell that was searched. Griffith's toughness is the stress intensity at which a sharp mode-I crack on this plane releases the lowest work, by anisotropic elasticity in plane strain. It is given as a range over the directions of the crack's front. It leaves out lattice trapping and plastic flow, so a ductile metal's real toughness is far higher. The z axis is the plane's normal, so a slab's upper face is (0 0 0 1).", "method": "r²SCAN in VASP 6.6.1 (a patched build), on 12 atoms that are 20.3 Å thick, in a cell of 4.16 × 4.16 Å at 60°, with about 12.5 Å of vacuum once they're apart. The learned potential PET-MAD ranked 3 cuts of the plane's own cell, and searched the lowest for other forms, in 62 relaxations from shakes and bursts of heat. It searched 1 doubled cell and the 2×2 one likewise, for reconstructions and stepped cuts, in 3514 more. r²SCAN then relaxed the starts that are listed, and every value and structure here is DFT's. No atom was added or removed, and a reconstruction of a longer period would be missed. Proposed forms in which a layer peels off were left out, since in a metastable crystal they begin another phase. So were clean faces on which the search's heat or hard shakes had put an atom on another element's site, or sunk one metal below another, which takes diffusion. The slab's middle, with 4 of its atoms, was held as in the crystal. The rest was relaxed on 36 k-points, and the energy is on 75 k-points, with Gaussian smearing of 0.1 eV and, where its faces differ, a dipole correction. A relaxation had that only if the slab has a gap and its two vacuum levels differ by over 1 eV. The closed cell has the same points in the plane, and its cut was opened by lengthening its third vector, with fewer points along that as it opens. All values are from plane waves to 600 eV and the PAW datasets Cd_GW and S_h. Stresses were corrected for the basis's Pulay stress. Moments, parallel on each face, were tried on the atoms that lose bonds, in the rigid cut and in any low slab with a gap under 0.6 eV. A magnetic state is given if it's over 4 meV lower, so where moments are just setting in, a traction can be too high by a few per cent of the peak. PBEsol and r²SCAN+rVV10 repeated the key energies, and the traction at r²SCAN's peak, as single points on its structures, strained to their own lattices, but for r²SCAN+rVV10, which is on r²SCAN's. HSE06 repeated the relaxed work on the unstrained structures and 16 k-points, with r²SCAN's change to the finer mesh added. The other functionals had the starting moments of r²SCAN's magnetic states, and tried no others. Bader's charges are from critic2. Neighbours are listed out to 3.10 Å, or to 1.22 times the nearest one's distance if that is more, and gaps are those on the k-mesh. There is no spin–orbit coupling, zero-point motion or temperature.", "known_errors": "On the cases calculated so far, the main method missed its check against published measurements, most of them taken from abstracts or at second hand: Griffith's toughness was off by 31% (0.18 MPa√m) at the median of 37 measured planes of brittle crystals, and too low in 25, and the order was right in 92% of the pairs whose measurements differ by over 30%. The plane of lowest toughness was one that is seen to cleave most readily in 36 of 47 crystals. In a sample of planes, a finer k-mesh or a thicker slab moved the work by under 1%, but by 3% where a face reconstructs deeply. Single points in a second code, our DFT code, on the same structures gave most works within 2%, and all within about 4%. With dispersion a slab still attracts its images: twice the vacuum raised such functionals' works by up to 0.013 J/m², which is 3% of a layered crystal's. A harder search of the wider cells was then added wherever a wider form competes, except in metallic elements, but such a plane may have a still lower one. The traction is that of the cut of the lowest rigid work, and on the learned potential another cut's peak is over 10% lower in 4% of planes.", "doubts": ["Some of these results are doubtful; see the notes after them."], "rigid_work_of_separation_J_per_m2": {"r2SCAN": 2.39, "PBEsol": 2.21, "r2SCAN+rVV10": 2.6}, "relaxed_work_of_separation_J_per_m2": {"r2SCAN": 2.28, "PBEsol": 2.1, "r2SCAN+rVV10": 2.49, "HSE06": 2.32}, "relaxed_work_of_separation_in_a_wider_cell_J_per_m2": {"r2SCAN": 1.215, "PBEsol": 1.144, "r2SCAN+rVV10": 1.426, "HSE06": 1.126}, "agreement_on_the_lowest_work": "The methods span 0.3 J/m², or 24% of their mean size.", "peak_traction_GPa": {"r2SCAN": 12.3, "PBEsol": 12.2, "r2SCAN+rVV10": 13.0}, "agreement_on_the_traction": "The methods span 0.8 GPa, or 6% of their mean size.", "opening_at_the_peak_r2SCAN_ang": 0.6, "Griffith_toughness_r2SCAN_MPa_sqrt_m": [0.266, 0.266], "stiffness_along_the_normal_r2SCAN_GPa": 93, "cut": {"bonds_broken_in_the_cell": "1 Cd–S of 2.55 Å", "outermost_atoms": "1 Cd on the upper face and 1 S on the lower", "gap_between_its_atomic_planes_ang": 2.55, "bonds_broken_per_nm2": 6.7, "rigid_work_per_broken_bond_r2SCAN_eV": 2.24}, "perfect_crystal_r2SCAN": {"space_group": "P6_3mc (186)", "conventional_cell_to_which_the_indices_refer": {"a_ang": 4.162, "c_ang": 6.763, "gamma": 120.0}, "gap_eV": 1.62, "atoms": [{"element": "S", "neighbours_ang": "4 Cd at 2.544", "bader_charge_e": -0.93}, {"element": "Cd", "neighbours_ang": "4 S at 2.544", "bader_charge_e": 0.93}]}, "rigid_opening_r2SCAN": {"columns": ["opening_ang", "energy_J_per_m2", "traction_GPa", "gap_eV"], "rows": ["0 | 0.0 | 0.0 | 1.62", "0.15 | 0.056 | 6.76 | 1.53", "0.3 | 0.188 | 10.3 | 1.32", "0.45 | 0.356 | 11.9 | 1.07", "0.6 | 0.539 | 12.3 | 0.79", "0.8 | 0.785 | 12.0 | 0.42", "1.05 | 1.07 | 10.6 | 0.0", "1.4 | 1.403 | 8.29 | 0.0", "1.9 | 1.732 | 4.82 | 0.0", "2.6 | 1.972 | 2.38 | 0.0", "3.6 | 2.129 | 0.93 | 0.0", "apart | 2.394 | – | 0.0"]}, "starts_on_the_coarser_mesh_r2SCAN": [{"start": "the rigid cut", "work_J_per_m2": 2.28, "ended": "as the one given"}, {"start": "a shake of the best", "work_J_per_m2": 2.28}, {"start": "the potential's lowest", "cells": 4, "cut": "another, which is stepped", "work_J_per_m2": 1.22, "ended": "as the one given"}, {"start": "the potential's lowest", "cells": 4, "cut": "another, which is stepped", "work_J_per_m2": 1.41}, {"start": "the potential's lowest", "cells": 4, "work_J_per_m2": 1.98}, {"start": "a shake of the best", "cells": 4, "cut": "another, which is stepped", "work_J_per_m2": 1.22}], "relaxed_slab_r2SCAN": {"slab_gap_eV": 0.0, "work_function_eV": {"upper_face": 2.69, "lower_face": 7.21}, "outermost_atoms_of_the_upper_face": [{"element": "Cd", "depth_ang": 0.0, "moved_outwards_ang": -0.18, "moved_sideways_ang": 0.0, "neighbours_ang": "3 S at 2.465", "bader_charge_e": 0.76}, {"element": "S", "depth_ang": 0.55, "moved_outwards_ang": 0.1, "moved_sideways_ang": 0.0, "neighbours_ang": "3 Cd at 2.465, 1 Cd at 2.674", "bader_charge_e": -0.9}], "outermost_atoms_of_the_lower_face": [{"element": "S", "depth_ang": 0.0, "moved_outwards_ang": -0.04, "moved_sideways_ang": 0.0, "neighbours_ang": "3 Cd at 2.513", "bader_charge_e": -0.76}, {"element": "Cd", "depth_ang": 0.73, "moved_outwards_ang": 0.06, "moved_sideways_ang": 0.0, "neighbours_ang": "3 S at 2.513, 1 S at 2.641", "bader_charge_e": 0.92}], "structure": {"cell_ang": [[4.162, 0.0, 0.0], [2.081, 3.604, 0.0], [0.0, 0.0, 30.2]], "atoms_ang": ["S -2.081 1.201 6.287", "Cd -2.081 -1.201 7.021", "S -2.081 -1.201 9.662", "Cd -2.081 1.201 10.387", "S -2.081 1.201 13.013", "Cd -2.081 -1.201 13.845", "S -2.081 -1.201 16.395", "Cd -2.081 1.201 17.227", "S -2.081 1.201 19.848", "Cd -2.081 -1.201 20.584", "S -2.081 -1.201 23.258", "Cd -2.081 1.201 23.809"]}}, "slab_in_the_wider_cell_r2SCAN": {"cell": "8.32 × 8.32 Å at 60°", "sort": "a stepped cut, which shares the atoms otherwise between the sides", "slab_gap_eV": 0.99, "ionisation_energy_of_the_highest_filled_level_which_may_be_a_surface_state_eV": {"upper_face": 5.64, "lower_face": 5.15}, "outermost_atoms_of_the_upper_face": [{"element": "Cd", "depth_ang": 0.0, "neighbours_ang": "2 S at 2.445, 1 S at 2.558", "bader_charge_e": 0.86}, {"element": "S", "depth_ang": 0.07, "neighbours_ang": "2 Cd at 2.445, 1 Cd at 2.538", "bader_charge_e": -0.81}, {"element": "S", "depth_ang": 0.12, "neighbours_ang": "3 Cd at 2.558, 1 Cd at 2.592", "bader_charge_e": -0.93}], "outermost_atoms_of_the_lower_face": [{"element": "Cd", "depth_ang": 0.0, "neighbours_ang": "3 S at 2.508", "bader_charge_e": 0.92}, {"element": "S", "depth_ang": 0.88, "neighbours_ang": "3 Cd at 2.474", "bader_charge_e": -0.86}, {"element": "S", "depth_ang": 1.02, "neighbours_ang": "1 Cd at 2.506, 1 Cd at 2.576, 2 Cd at 2.644", "bader_charge_e": -0.94}, {"element": "S", "depth_ang": 1.02, "neighbours_ang": "1 Cd at 2.509, 1 Cd at 2.576, 2 Cd at 2.643", "bader_charge_e": -0.94}, {"element": "Cd", "depth_ang": 1.58, "neighbours_ang": "3 S at 2.576, 1 S at 2.633", "bader_charge_e": 0.99}], "structure": {"cell_ang": [[8.324, 0.0, 0.0], [4.162, 7.209, 0.0], [0.0, 0.0, 32.8]], "atoms_ang": ["S -2.081 -1.202 11.974", "S 0.000 2.404 12.262", "S 2.080 -1.199 12.256", "S 4.161 2.404 12.262", "Cd -2.081 3.598 7.762", "Cd 0.046 4.836 13.006", "Cd 2.080 1.202 13.050", "Cd 4.115 4.836 13.006", "S -2.081 1.311 8.785", "S -0.098 4.750 8.777", "S 2.080 1.205 8.641", "S 4.259 4.750 8.777", "Cd -2.081 -1.205 9.341", "Cd 0.167 2.308 9.755", "Cd 2.080 -1.009 9.748", "Cd 3.994 2.308 9.755", "S -2.081 -1.201 18.944", "S 0.000 2.403 18.944", "S 2.080 -1.201 18.944", "S 4.161 2.403 18.944", "Cd -2.081 1.146 13.004", "Cd 0.002 4.805 19.796", "Cd 2.080 1.204 19.794", "Cd 4.159 4.805 19.796", "S -2.081 1.201 15.562", "S 0.000 4.806 15.562", "S 2.080 1.201 15.562", "S 4.161 4.806 15.562", "Cd -2.081 -1.201 16.395", "Cd 0.000 2.403 16.395", "Cd 2.080 -1.201 16.395", "Cd 4.161 2.403 16.395", "S -2.081 -1.004 25.751", "S -0.171 2.303 25.752", "S 2.080 -1.203 25.702", "S 4.332 2.303 25.752", "Cd -2.081 1.201 19.733", "Cd 0.132 4.729 25.821", "Cd 2.080 1.352 25.823", "Cd 4.029 4.729 25.821", "S -2.081 1.200 22.251", "S 0.020 4.792 22.351", "S 2.080 1.223 22.349", "S 4.141 4.792 22.351", "Cd -2.081 -1.133 23.216", "Cd -0.061 2.365 23.218", "Cd 2.080 -1.203 23.110", "Cd 4.222 2.365 23.218"]}}, "notes_on_the_results": {"doubts": ["The narrow slab's relaxation reaches its held middle, whose bonds changed by up to 3.0% and whose forces reach 0.6 eV/Å. So a thicker slab may give a lower work.", "The narrow slab relaxed without the dipole correction, though its faces' levels differ by 4.5 eV. With it its ions would move a little, and those levels with them.", "The cut's two faces differ, and charge or a field can pass between them through so thin a slab. The work may then depend on its thickness. The rigid cut has no gap, as is usual for a polar cut, whose work may be much lower with a stepped cut in a larger cell than was searched."]}, "run_times": ["r²SCAN relaxation of the crystal, in VASP (4 atoms): 217 s on 16 vCPUs (AMD EPYC).", "a search of cuts and their faces on the learned potential PET-MAD (12 atoms): 118 s on 16 vCPUs (AMD EPYC).", "r²SCAN relaxation of a slab, in VASP (12 atoms): 262 s on 16 vCPUs (Intel Xeon).", "r²SCAN trial of moments, in VASP (12 atoms): 423 s on 16 vCPUs (AMD EPYC).", "r²SCAN relaxation of a slab, from a shake, in VASP (12 atoms): 2,828 s on 16 vCPUs (AMD EPYC).", "r²SCAN single point of the closed cell, in VASP, 2 runs (12 atoms): 54 to 213 s each on 16 vCPUs (AMD EPYC, Intel Xeon).", "r²SCAN single point of a slab, in VASP, 3 runs (12 atoms): 111 to 1,078 s each on 16 vCPUs (AMD EPYC, Intel Xeon).", "r²SCAN single point of a partly opened cut, in VASP, 10 runs (12 atoms): 103 to 159 s each on 16 vCPUs (AMD EPYC).", "PBEsol relaxation of the crystal, in VASP (4 atoms): 63 s on 16 vCPUs (AMD EPYC).", "PBEsol single point of the closed cell, in VASP (12 atoms): 61 s on 16 vCPUs (AMD EPYC).", "PBEsol single point of a slab, in VASP, 2 runs (12 atoms): 309 to 362 s each on 16 vCPUs (AMD EPYC).", "PBEsol single point of a partly opened cut, in VASP (12 atoms): 57 s on 16 vCPUs (AMD EPYC).", "r²SCAN+rVV10 single point of the closed cell, in VASP (12 atoms): 135 s on 16 vCPUs (AMD EPYC).", "r²SCAN+rVV10 single point of a slab, in VASP, 2 runs (12 atoms): 270 to 309 s each on 16 vCPUs (AMD EPYC, Intel Xeon).", "r²SCAN+rVV10 single point of a partly opened cut, in VASP (12 atoms): 137 s on 16 vCPUs (Intel Xeon).", "HSE06 single point of the closed cell, in VASP (12 atoms): 202 s on 32 vCPUs (Intel Xeon).", "HSE06 single point of a slab, in VASP, 3 runs (12 to 48 atoms): 1,563 to 11,313 s each on 32 vCPUs (AMD EPYC).", "a search of faces in a wider cell on the learned potential PET-MAD, 4 runs (24 to 48 atoms): 777 to 4,624 s each on 16 vCPUs (AMD EPYC, Intel Xeon).", "r²SCAN relaxation of a slab, in VASP, 4 runs (48 atoms): 789 to 3,041 s each on 32 vCPUs (AMD EPYC, Intel Xeon).", "r²SCAN trial of moments, in VASP (48 atoms): 2,646 s on 32 vCPUs (AMD EPYC).", "r²SCAN relaxation of a slab, from a shake, in VASP (48 atoms): 2,034 s on 32 vCPUs (Intel Xeon).", "r²SCAN single point of a slab, in VASP, 4 runs (48 atoms): 712 to 3,212 s each on 32 vCPUs (AMD EPYC, Intel Xeon).", "PBEsol single point of a slab, in VASP, 2 runs (48 atoms): 1,243 to 1,439 s each on 32 vCPUs (AMD EPYC).", "r²SCAN+rVV10 single point of a slab, in VASP, 2 runs (48 atoms): 2,476 to 2,580 s each on 32 vCPUs (AMD EPYC).", "r²SCAN phonons and stiffness of the unstrained crystal, in VASP (32 atoms): 2,111 s on 32 vCPUs (AMD EPYC)."]}